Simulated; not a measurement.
{"material": "Pnma LaYO₃(100) on F-43m LiAlSi(110)", "family": "junctions of semiconductors and insulators", "design": {"substrate": "LiAlSi", "film": "LaYO3", "fit": 1}, "method": "One abrupt interface between two stoichiometric slabs in vacuum, at 0 K, with the film strained to the substrate. Indices are on the axes of each space group's standard setting. Each crystal was relaxed beforehand in r²SCAN+rVV10 in VASP. The learned potential PET-MAD ranked its faces and endings, and with D3 chose the arrangement, and but for magnetic metals and some other magnets set the film's thinning and inner displacements and each slab's far face, which DFT holds as they are. r²SCAN+rVV10 in our DFT code (PAW, 480 eV, dipole correction) relaxed up to 6 Å on each side of the interface, and the same atoms of each slab alone, for up to three pairs of endings. The values are those of the pair with the highest work of separation less the cost of its two cuts, which is the potential's less what the bare slabs gain in DFT. Band edges are those of the unstrained bulk crystals in HSE06, plus any spin–orbit shift from r²SCAN in VASP, lined up by the atoms' potentials in each slab's middle, and followed to the interface along any field there.", "check_against_measurements": {"summary": "The valence offsets were compared with published measurements on 103 pairs, whatever face was measured, and the conduction offsets on 40, many of them derived from measured gaps. They were 0.91 and 0.93 eV off (root mean square). Half of the valence offsets were within 0.38 eV, but 19 missed by over 1 eV, and the worst by 3.9 eV. Sorted afterwards, those with a face that is said to be made neutral by a partly filled plane, or with a warning of a field, did no better than predicting no change, and those with a gap of over 6 eV were about 1.2 eV off. The work and the dipole are unchecked. About a fifth of the library was added after this comparison: most of its magnets, ordered alloys and semimetals, every crystal of over 24 atoms, and those with Pr, Nd or a noble gas.", "properties": {"valence offset": {"bar": "missed, with a mean error in a change of 0.92 eV, against a bar of 0.35 and 1.76 for predicting no change", "least_change_taken_as_resolved": "0.95 eV"}, "conduction offset": {"bar": "missed, with a mean error in a change of 0.70 eV, against a bar of 0.35 and 1.42 for predicting no change", "least_change_taken_as_resolved": "0.95 eV"}}}, "known_limit": "Our DFT code often warns that a k-mesh, which is shifted off Γ, lacks the crystal's symmetry. For 107 bulk crystals with that warning, the HSE06 gaps were within 0.1 eV of VASP's. Its effect on the slabs is untested.", "warnings": ["Nothing tests how far the two crystals would react in time, or whether this interface could be grown. Other faces, endings or oxygen contents can give very different values."], "substrate": {"formula": "LiAlSi", "space_group": "F-43m", "lattice_lengths_A": [5.909, 5.909, 5.909], "face": "(110)", "cells_in_the_ending": 1, "outer_planes_before_relaxing": "LiAlSi, LiAlSi at 2.1 Å", "on_the_relaxed_bare_face": "each element's outermost atom lies at a depth of 0.0 Å for Li, 0.3 Å for Si and 0.8 Å for Al", "hse06_gap_eV": 0.46, "r2scan_rvv10_gap_without_spin_orbit_coupling_eV": 0.27, "spin_orbit_coupling_included": false, "bare_ionisation_energy_eV": 4.07, "bare_electron_affinity_eV": 3.6}, "film": {"formula": "LaYO3", "space_group": "Pnma", "lattice_lengths_A": [6.075, 8.487, 5.868], "face": "(100)", "cells_in_the_ending": 1, "outer_planes_before_relaxing": "O₂, LaO at 0.8 Å, Y₂ at 1.2 Å, LaO at 1.5 Å", "on_the_relaxed_bare_face": "each element's outermost atom lies at a depth of 0.0 Å for O, 0.7 Å for La and 0.9 Å for Y", "note": "The lattice lengths are the unstrained crystal's, and the bare levels the strained film's.", "hse06_gap_eV": 6.36, "r2scan_rvv10_gap_without_spin_orbit_coupling_eV": 4.99, "spin_orbit_coupling_included": true, "bare_ionisation_energy_eV": 6.59, "bare_electron_affinity_eV": 0.23}, "fit": "1 cell of LaYO₃(100) on 2 of LiAlSi(110), with [001] along [001], in 49.4 Å² and 126 atoms; the film is strained by +0.7% and −1.5% in the plane and +0.4% along its normal", "values": {"valence_offset_eV": -3.74, "conduction_offset_eV": 2.15, "work_of_separation_J_per_m2": 1.74, "shortest_distance_across_A": 1.85, "interface_dipole_eV": -1.23, "alignment": "straddling (type I), with the lower conduction edge in LiAlSi and the higher valence edge in LiAlSi"}, "standard_errors": {}, "definitions": {"valence_offset_eV": "The film's valence edge less the substrate's.", "conduction_offset_eV": "The film's conduction edge less the substrate's.", "work_of_separation_J_per_m2": "The energy to part the interface into two relaxed slabs, with the film still strained.", "shortest_distance_across_A": "The shortest distance between an atom of the substrate and one of the film.", "interface_dipole_eV": "How far joining raises the film's levels against the substrate's, from where a common vacuum level puts them."}, "search": ["the learned potential PET-MAD, with D3's dispersion, relaxed 32 placings, and has a work of separation of 1.88 J/m² for this one", "LiAlSi ends, before relaxing and in one cell of its face, in LiAlSi, LiAlSi at 2.1 Å", "LaYO₃ ends, before relaxing and in one cell of its face, in O₂, LaO at 0.8 Å, Y₂ at 1.2 Å, LaO at 1.5 Å"], "other_endings": [], "bonding": "shortest distance across 1.85 Å (O–Al, the film's atom first); contacts within 1.17 times their covalent radii and 0.7 Å of both atoms' shortest: O–Al 4.1 per nm² at 1.85 Å, O–Li 4.1 per nm² at 2.05 Å, La–Si 4.1 per nm² at 3.35–3.55 Å, Y–Si 8.1 per nm² at 3.40–3.41 Å", "structure": {"cell_A": [[0.0, 5.909, 0.0], [-8.356, 0.0, 0.0], [0.0, 0.0, 53.76]], "symbols": "Li Al Si Li Al Si Li Al Si Li Al Si Li Al Si Li Al Si Li Al Si Li Al Si Li Al Si Li Al Si Li Al Si Li Al Si Li Al Si Li Al Si Li Al Si Li Al Si Li Al Si Li Al Si Li Al Si Li Al Si Li Al Si Li Al Si O O O La Y Y La O O O O O O La Y Y La O O O O O O La Y Y La O O O O O O La Y Y La O O O O O O La Y Y La O O O O O O La Y Y La O O O", "substrate_atoms": 66, "positions_from_the_learned_potential_A": [[-4.18, 0.16, 6.96], [-8.35, 3.34, 7.75], [-2.09, 4.47, 7.22], [-2.09, 2.92, 9.42], [-2.08, 5.86, 9.32], [-8.35, 1.43, 9.35], [-4.18, 0.01, 11.45], [-4.18, 2.97, 11.44], [-2.09, 4.44, 11.47], [-2.09, 2.95, 13.53], [-2.09, 0.0, 13.53], [-4.18, 1.48, 13.53], [-0.0, 5.91, 15.62], [-4.18, 2.95, 15.62], [-2.09, 4.43, 15.62], [-2.09, 2.95, 17.71], [-2.09, 0.0, 17.71], [-4.18, 1.48, 17.71], [-4.18, 0.0, 19.8], [-0.0, 2.95, 19.8], [-2.09, 4.43, 19.8], [-2.09, 2.95, 21.89], [-2.09, 5.91, 21.89], [-0.0, 1.48, 21.89], [-4.18, 5.9, 23.96], [-4.18, 2.96, 23.96], [-2.09, 4.43, 23.94], [-2.09, 2.98, 26.03], [-2.09, 5.87, 26.06], [-4.18, 1.46, 25.99], [-4.05, 0.25, 28.27], [-4.13, 2.96, 27.99], [-2.09, 4.5, 28.17], [-8.35, 0.16, 6.96], [-4.18, 3.34, 7.75], [-6.27, 4.47, 7.22], [-6.27, 2.92, 9.42], [-6.26, 5.86, 9.32], [-4.17, 1.43, 9.35], [-8.36, 0.01, 11.45], [-8.35, 2.97, 11.44], [-6.27, 4.44, 11.47], [-6.27, 2.95, 13.53], [-6.27, 0.0, 13.53], [0.0, 1.48, 13.53], [-4.18, 5.91, 15.62], [0.0, 2.95, 15.62], [-6.27, 4.43, 15.62], [-6.27, 2.95, 17.71], [-6.27, 0.0, 17.71], [0.0, 1.48, 17.71], [0.0, 0.0, 19.8], [-4.18, 2.95, 19.8], [-6.27, 4.43, 19.8], [-6.27, 2.95, 21.89], [-6.27, 5.91, 21.89], [-4.18, 1.48, 21.89], [-0.0, 5.9, 23.96], [-8.35, 2.96, 23.96], [-6.27, 4.44, 23.96], [-6.27, 2.98, 26.08], [-6.27, 5.88, 26.11], [-0.0, 1.46, 26.0], [-0.12, 0.24, 28.27], [-0.06, 2.96, 28.0], [-6.27, 4.46, 28.24], [-4.31, 4.47, 46.8], [-8.21, 4.47, 46.8], [-6.26, 1.42, 46.37], [-2.08, 3.76, 46.15], [-8.25, 0.58, 45.93], [-4.27, 0.58, 45.92], [-6.26, 3.62, 45.83], [-2.08, 0.1, 45.71], [-3.57, 2.44, 44.77], [-0.6, 2.44, 44.77], [-4.71, 5.58, 44.04], [-7.83, 5.58, 44.04], [-6.26, 2.91, 43.38], [-2.08, 0.87, 43.29], [-8.34, 3.67, 42.96], [-4.18, 3.67, 42.96], [-6.27, 0.67, 42.59], [-2.08, 4.44, 42.65], [-3.59, 1.89, 41.75], [-0.56, 1.88, 41.76], [-4.75, 4.83, 41.07], [-7.77, 4.84, 41.07], [-6.26, 1.53, 40.26], [-2.08, 3.62, 40.2], [-8.35, 0.75, 39.89], [-4.17, 0.75, 39.89], [-6.25, 3.79, 39.58], [-2.08, 5.88, 39.52], [-3.6, 2.58, 38.72], [-0.57, 2.56, 38.71], [-4.74, 5.52, 38.02], [-7.77, 5.53, 38.02], [-6.26, 2.92, 37.21], [-2.07, 0.84, 37.15], [-8.35, 3.7, 36.84], [-4.17, 3.7, 36.84], [-6.26, 0.66, 36.53], [-2.08, 4.49, 36.47], [-3.59, 1.89, 35.66], [-0.56, 1.88, 35.66], [-4.75, 4.83, 34.97], [-7.77, 4.84, 34.97], [-6.26, 1.41, 34.15], [-2.08, 3.68, 34.0], [-0.01, 0.75, 33.83], [-4.16, 0.75, 33.84], [-6.27, 3.64, 33.65], [-2.08, 0.14, 33.43], [-3.82, 2.67, 32.73], [-0.33, 2.68, 32.75], [-4.52, 5.78, 31.68], [-8.0, 5.78, 31.69], [-6.26, 3.15, 31.3], [-2.09, 0.66, 31.07], [-0.03, 3.77, 30.86], [-4.13, 3.76, 30.86], [-6.26, 0.96, 30.56], [-2.08, 4.31, 31.33], [-4.06, 1.86, 29.48], [-0.13, 1.86, 29.48]], "relaxed_positions_A": [[-4.18, 0.16, 6.96], [-8.35, 3.34, 7.75], [-2.09, 4.47, 7.22], [-2.09, 2.92, 9.42], [-2.08, 5.86, 9.32], [-8.35, 1.43, 9.35], [-4.18, 0.01, 11.45], [-4.18, 2.97, 11.44], [-2.09, 4.44, 11.47], [-2.09, 2.95, 13.53], [-2.09, 0.0, 13.53], [-4.18, 1.48, 13.53], [0.0, 5.91, 15.62], [-4.18, 2.95, 15.62], [-2.09, 4.43, 15.62], [-2.09, 2.95, 17.71], [-2.09, 0.0, 17.71], [-4.18, 1.48, 17.71], [-4.18, 0.0, 19.8], [0.0, 2.95, 19.8], [-2.09, 4.43, 19.8], [-2.09, 2.95, 21.89], [-2.09, 5.91, 21.89], [0.0, 1.48, 21.89], [-4.18, 5.9, 23.96], [-4.18, 2.96, 23.97], [-2.09, 4.43, 23.97], [-2.09, 2.97, 26.06], [-2.09, 5.87, 26.09], [-4.18, 1.45, 26.03], [-4.06, 0.23, 28.28], [-4.12, 2.93, 28.04], [-2.09, 4.48, 28.25], [-8.35, 0.16, 6.96], [-4.18, 3.34, 7.75], [-6.27, 4.47, 7.22], [-6.27, 2.92, 9.42], [-6.26, 5.86, 9.32], [-4.17, 1.43, 9.35], [-8.36, 0.01, 11.45], [-8.35, 2.97, 11.44], [-6.27, 4.44, 11.47], [-6.27, 2.95, 13.53], [-6.27, 0.0, 13.53], [0.0, 1.48, 13.53], [-4.18, 5.91, 15.62], [0.0, 2.95, 15.62], [-6.27, 4.43, 15.62], [-6.27, 2.95, 17.71], [-6.27, 0.0, 17.71], [0.0, 1.48, 17.71], [0.0, 0.0, 19.8], [-4.18, 2.95, 19.8], [-6.27, 4.43, 19.8], [-6.27, 2.95, 21.89], [-6.27, 5.91, 21.89], [-4.18, 1.48, 21.89], [0.0, 5.9, 23.96], [-8.35, 2.96, 23.97], [-6.27, 4.43, 23.99], [-6.27, 2.97, 26.11], [-6.27, 5.86, 26.15], [0.0, 1.45, 26.03], [-0.12, 0.23, 28.28], [-0.06, 2.93, 28.04], [-6.27, 4.43, 28.3], [-4.31, 4.52, 46.83], [-8.21, 4.52, 46.83], [-6.26, 1.47, 46.41], [-2.08, 3.81, 46.19], [-8.25, 0.62, 45.96], [-4.28, 0.63, 45.96], [-6.26, 3.67, 45.87], [-2.08, 0.15, 45.75], [-3.57, 2.48, 44.81], [-0.6, 2.48, 44.81], [-4.71, 5.62, 44.08], [-7.83, 5.63, 44.08], [-6.26, 2.96, 43.41], [-2.08, 0.92, 43.33], [-8.34, 3.72, 43.0], [-4.19, 3.72, 43.0], [-6.27, 0.72, 42.63], [-2.09, 4.49, 42.69], [-3.59, 1.94, 41.79], [-0.57, 1.92, 41.8], [-4.75, 4.88, 41.11], [-7.78, 4.89, 41.11], [-6.26, 1.58, 40.3], [-2.08, 3.66, 40.24], [-8.35, 0.8, 39.93], [-4.17, 0.8, 39.93], [-6.26, 3.84, 39.62], [-2.08, 5.93, 39.56], [-3.6, 2.63, 38.76], [-0.57, 2.61, 38.75], [-4.74, 5.57, 38.06], [-7.77, 5.58, 38.06], [-6.26, 2.97, 37.25], [-2.08, 0.89, 37.19], [-8.35, 3.75, 36.88], [-4.17, 3.75, 36.88], [-6.26, 0.71, 36.57], [-2.08, 4.53, 36.51], [-3.59, 1.94, 35.7], [-0.57, 1.92, 35.7], [-4.75, 4.88, 35.01], [-7.78, 4.89, 35.01], [-6.26, 1.47, 34.21], [-2.09, 3.72, 34.0], [-0.0, 0.79, 33.86], [-4.17, 0.79, 33.86], [-6.26, 3.7, 33.65], [-2.08, 0.2, 33.49], [-3.83, 2.69, 32.76], [-0.34, 2.7, 32.77], [-4.55, 5.77, 31.77], [-7.98, 5.78, 31.77], [-6.26, 3.17, 31.34], [-2.09, 0.69, 31.09], [-0.04, 3.78, 30.88], [-4.13, 3.78, 30.87], [-6.26, 0.98, 30.59], [-2.09, 4.33, 31.42], [-4.04, 1.85, 29.53], [-0.13, 1.85, 29.53]], "largest_force_eV_per_A": 0.018}, "run_times": ["structure search with the learned potential PET-MAD and D3 (126 atoms): 285 s on 16 vCPUs (AMD EPYC).", "r²SCAN+rVV10 potentials and edges of a bulk crystal in our DFT code, 2 runs (3 to 20 atoms): 8 to 9 s each on 16 vCPUs (AMD EPYC, Intel Xeon).", "HSE06 band edges of a bulk crystal in our DFT code (3 atoms): 5 s on 16 vCPUs (AMD EPYC).", "HSE06 band edges of a bulk crystal in our DFT code (20 atoms): 29 s on 60 vCPUs (AMD EPYC).", "r²SCAN+rVV10 relaxation of a slab in our DFT code, 3 runs (60 to 126 atoms): 37 to 299 s each on 16 vCPUs (AMD EPYC, Intel Xeon).", "r²SCAN+rVV10 single point of a slab in our DFT code, 3 runs (60 to 126 atoms): 30 to 101 s each on 16 vCPUs (AMD EPYC, Intel Xeon)."]}